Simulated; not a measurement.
{"film": "amorphous In–Al–Zn oxide (In:Al:Zn = 3:1:2)", "defect": "one H in an oxygen vacancy", "series": "Single H atoms in oxygen vacancies in amorphous In–Al–Zn oxide (In:Al:Zn = 3:1:2), from site to site", "method": "Plane-wave PAW DFT in our DFT code, at the one k-point (¼, ¼, ¼) and at the film's own fixed lattice. r²SCAN found the structures, with the middle of a smooth cutoff at 330 eV in the searches and then at 540 eV. HSE06, DD-PBE0 and HISS are single points at those structures, at 510 eV. DD-PBE0 has 1/ε∞ = 0.274 of exact exchange, by the film's calculated ε∞, and HISS is a double range-separated hybrid. An even number of electrons was relaxed without spin, and then tested for a lower magnetic state in r²SCAN, but in the hybrids only at saddles with a narrow gap. \"HSE06, relaxed\" is no single point, but has each structure converged again in HSE06. At each charge DFT relaxed starting structures about the site, and for a full shell that stayed there a learned potential proposed more. The lowest form at the site was taken, which needn't be the lowest in the cell. Where hops were searched, it then settled, step by step, into any lower minimum that it reaches with its electrons kept, either over less than 0.2 eV or, if that minimum is no hop away, by a way no higher than its lowest hop. Values are for the settled form unless they say otherwise. Only forms with the H on metal were searched, and a hydroxyl beside trapped electrons may lie lower, as one did by 1.1 eV in r²SCAN in a cell of amorphous SnO₂. Further electrons count as the defect's if a metal within 4.2 Å of the H has a good share of them, so their trap may be a new bond beside it. Some starts at −1 moved metals, an O or the H by 1 to 3 Å to make room for one, and how fast such a form arises is unknown. The learned potential followed up only the first round of those starts, and only where that gave a new or lower form. A hop moves an O or H by over 1.5 Å to another site, or changes what an H is bonded to. It keeps any trapped electrons at every minimum and saddle on its way, and in r²SCAN has a barrier back of at least 0.15 eV. Its barrier is r²SCAN's highest saddle over the start, with no zero-point energy or correction for images. Where it has several, those within 0.1 eV of that one were tested too, and some lower ones, as where its prefactor is large. Its rate adds the waiting time over any of them that lengthens the wait by a quarter or more in some method. An untested one may still be the slowest. A rate is along that one way, and counts no time in any minimum but the start. A hop's end may fall further. A single hop may be undone, so these aren't the activation energies of diffusion. Climbing-image nudged elastic bands (NEBs) ran towards the likeliest neighbouring minima. A saddle was sought at each hump, and any that converged was relaxed down both sides, until saddles, or NEBs with no hump, joined the two ends, or a few rounds had run. The lowest hops found are given, with each sort of end in turn. Rates are from harmonic transition-state theory with quantum modes and no thermal expansion, times Skodje and Truhlar's tunnelling factor for a parabolic barrier. A prefactor is one saddle's rate divided by exp(−barrier/kT), so it includes the zero-point energy, which the barrier leaves out. Every method's rate has r²SCAN's prefactor, in which any other mode within 15 cm⁻¹ of zero counts as 15. The modes are the whole cell's, at the lower cutoff. Structures and charges are r²SCAN's. A metal counts as bonded to O and to H within 2.65 and 2.45 Å for In, 2.35 and 2.2 Å for Al and 2.5 and 2.25 Å for Zn. A bond to O is broken or made if it passes that by 0.15 Å on both sides. Coordinates are in Å from the O, the vacant site, the H or the middle of two H.", "film's_making": "The film is modelled by 6 cubic and periodic cells of 154 atoms, with no surface and no hydrogen of their own. They're fully oxidised (In at +3, Al at +3, Zn at +2), so no cation dopes them, and they have no carriers. A learned potential cooled each from a melt, at 30 K/ps from 1,900 to 700 K, at no pressure. Its cations began mixed at random, and cells so small can't show whether they would separate. r²SCAN relaxed the cells to zero pressure, though a cube keeps a shear stress, mostly of 1 to 2 GPa, and aged them: it put a vacancy (neutral, and +2) or a proton at each O, or a hydride beside each metal atom, relaxed, undid that and relaxed again, and kept forms that were over 0.04 eV lower with no O–O or metal–metal bond. A wider search can still find lower ones. A sputtered or ALD film isn't made so, and its structure may differ.", "known_errors": "A random sample of defects was repeated, across some tens of amorphous oxides of In or Sn with various other cations. At the same structures, 55 r²SCAN barriers differed in VASP by 0.04 eV (root mean square; 5% of their mean). Against the RPA at the same structures, 227 barriers differed by 14% of their mean in r²SCAN, 8% in HSE06, 7% in DD-PBE0 and 18% in HISS (root mean squares). On average r²SCAN's were 7% lower, and HISS's 7% higher. The following tests are of the same methods in amorphous In–Ga–Zn oxides, and not in this film. At 34 sites r²SCAN's search was repeated with twice the effort and another seed. Of their 50 lowest barriers, 37 stayed within 0.05 eV. The rest moved by a median of 24%, and three several-fold, mostly as the defect began in another form. At the full cutoff and with opposite finite differences, 12 hops' r²SCAN prefactors moved by 0.08 of a decade (root mean square; 20%), but the harmonic approximation itself wasn't tested. Converged again in cells eight times as large, in r²SCAN at the lower cutoff, 61 barriers moved by 0.10 eV (root mean square; 12% of their mean), and most where the defect rearranges the film widely. Nine more had saddles whose filled level lay over r²SCAN's conduction edge or within 0.3 eV of it, and at least four of those ionised. Even with their electrons kept at the defect, the nine fell by 25% on average (17% in HSE06 at those structures), and two by over 75%.", "lab_check": "Nothing that this method gives for defects in this film has been checked against measurements. Against six measured amorphous oxides with Sn or Mg, HSE06's gaps were on average 31% too narrow, and HISS's and DD-PBE0's 12 and 15% off (root mean squares). What follows is of the same method in oxides of In, Ga and Zn alone. We found no measured barrier or rate that is known to be this defect's, so these values are unchecked. Models of films' anneals and transistors' drift that were built on like calculations have missed their tests against measurements.", "cell": {"atoms": "In33 Al11 Zn22 O88", "side_Å": 12.61, "film's_density_g/cm³": 5.88}, "site": "cell 5, site 66 (Al2Zn), an O that was chosen at random, apart from its cell's others", "charges": [{"charge": "+1", "start": {"vacant_O_site_in_the_perfect_film": {"its_metals_(and_how_many_O_each_has)": "Al at 1.74 Å (4 O), Al at 1.75 Å (4 O), Zn at 1.98 Å (4 O)", "Bader_charge_e": -1.63, "electron's_potential_energy_over_the_mean_at_O_eV": -0.72}, "hydrogen_is": "H on metal", "hydrogen": [{"nearest_O_Å": 2.402, "its_metals": "Zn at 1.61 Å (3 O), Al at 1.83 Å (4 O)", "Bader_charge_e": -0.57}]}, "search": "48 relaxations at neighbouring places, 27 NEBs and 35 saddles", "ionising": "It can give electrons to the conduction band, as it becomes a hydroxyl. In r²SCAN the lowest such way found has its top 1.22 eV over the start. That is only an upper bound, and has no rate, since the band lies well over its true edge at this k-point.", "hops": [{"hop": "the O about the H rearrange", "saddles_on_the_way": 1, "H_moves_Å": [1.0], "film's_change": {"furthest_move": "O by 2.13 Å", "move_over_0.5_Å": "3 O", "bonds_broken": "3 In–O and 2 Zn–O", "bonds_made": "2 In–O and 2 Zn–O"}, "saddle": {"its_unstable_mode_moves_most": "O", "hydrogen": [{"nearest_O_Å": 2.268, "its_metals": "Zn at 1.55 Å (3 O), Al at 2.01 Å (4 O)", "Bader_charge_e": -0.47}], "moving_O's_metals": "Al at 1.70 Å (4 O), Al at 1.72 Å (4 O), Zn at 2.13 Å (6 O)", "atoms_within_3.5_Å_of_the_moving_O_xyz": "O 0.00 0.00 0.00; Al 1.05 1.32 -0.24; Al -0.42 -1.64 -0.28; Zn -1.77 0.83 -0.85; H 1.52 -1.49 -0.78; O -2.22 -1.13 -0.28; O -0.15 2.41 -0.93; O 1.33 2.06 1.31; O -1.84 1.79 1.18; O -0.02 -2.69 1.05; In -0.36 1.38 2.59; O 2.62 1.24 -0.98; O -0.78 -2.63 -1.78", "imaginary_wavenumber_cm⁻¹": 89}, "end": {"hydrogen_is": "H on metal", "hydrogen": [{"nearest_O_Å": 2.369, "its_metals": "Zn at 1.56 Å (3 O), Al at 2.08 Å (4 O)", "Bader_charge_e": -0.45}]}, "end_over_the_start_eV": {"r²SCAN": -0.12, "HSE06": -0.25, "DD-PBE0": -0.27, "HISS": -0.39, "HSE06, relaxed": -0.26}, "barrier_eV": {"r²SCAN": 0.51, "HSE06": 0.43, "DD-PBE0": 0.41, "HISS": 0.32, "HSE06, relaxed": 0.43}, "barrier's_range_across_methods": {"eV": 0.19, "percent_of_their_mean": 44}, "zero-point_change_eV": 0.04, "rates": {"100 °C": {"prefactor_THz": 1.3, "log10_of_the_rate_per_second": {"r²SCAN": 5.3, "HSE06": 6.4, "DD-PBE0": 6.6, "HISS": 7.8, "HSE06, relaxed": 6.3}, "range_in_decades": 2.5, "H's_rate_over_D's": 1.0}, "250 °C": {"prefactor_THz": 1.8, "log10_of_the_rate_per_second": {"r²SCAN": 7.4, "HSE06": 8.1, "DD-PBE0": 8.3, "HISS": 9.2, "HSE06, relaxed": 8.1}, "range_in_decades": 1.8, "H's_rate_over_D's": 1.0}, "400 °C": {"prefactor_THz": 2.1, "log10_of_the_rate_per_second": {"r²SCAN": 8.5, "HSE06": 9.1, "DD-PBE0": 9.3, "HISS": 9.9, "HSE06, relaxed": 9.1}, "range_in_decades": 1.4, "H's_rate_over_D's": 1.0}}}, {"hop": "H moves among the metals", "saddles_on_the_way": 1, "H_moves_Å": [2.01], "film's_change": {"furthest_move": "O by 2.00 Å", "move_over_0.5_Å": "5 O and 2 Zn", "bonds_broken": "3 In–O and 2 Zn–O", "bonds_made": "2 In–O and 3 Zn–O"}, "saddle": {"its_unstable_mode_moves_most": "H", "hydrogen": [{"nearest_O_Å": 2.665, "its_metals": "Zn at 1.61 Å (4 O)", "Bader_charge_e": -0.42}], "atoms_within_3.5_Å_of_the_moving_H_xyz": "H 0.00 0.00 0.00; Zn 1.41 -0.78 -0.04; Zn 0.55 -0.52 -2.50; O -2.21 -1.34 0.66; O 2.50 0.85 -0.45; O -1.25 0.15 -2.47; O 0.86 -2.70 0.09; Al -1.82 -0.36 2.20; Zn -2.74 -0.66 -1.29; O -0.92 1.01 2.77; O -0.36 2.84 -1.21; O 1.28 2.53 1.40; Al -1.62 1.85 -2.04; Al -0.34 2.46 2.07; O 2.25 -1.28 -2.05; In 1.69 2.75 -0.80; O 2.86 -1.09 1.49; In 2.85 1.06 1.66; In -1.23 -3.24 0.13", "imaginary_wavenumber_cm⁻¹": 148}, "end": {"hydrogen_is": "H on metal", "hydrogen": [{"nearest_O_Å": 2.399, "its_metals": "Zn at 1.63 Å (4 O), Zn at 1.67 Å (4 O)", "Bader_charge_e": -0.38}]}, "end_over_the_start_eV": {"r²SCAN": 0.04, "HSE06": -0.2, "DD-PBE0": -0.24, "HISS": -0.45, "HSE06, relaxed": -0.21}, "barrier_eV": {"r²SCAN": 0.63, "HSE06": 0.53, "DD-PBE0": 0.51, "HISS": 0.44, "HSE06, relaxed": 0.52}, "barrier's_range_across_methods": {"eV": 0.2, "percent_of_their_mean": 37}, "zero-point_change_eV": 0.0, "rates": {"100 °C": {"prefactor_THz": 28.0, "log10_of_the_rate_per_second": {"r²SCAN": 4.9, "HSE06": 6.3, "DD-PBE0": 6.6, "HISS": 7.5, "HSE06, relaxed": 6.4}, "range_in_decades": 2.7, "H's_rate_over_D's": 1.4}, "250 °C": {"prefactor_THz": 30.0, "log10_of_the_rate_per_second": {"r²SCAN": 7.4, "HSE06": 8.4, "DD-PBE0": 8.6, "HISS": 9.3, "HSE06, relaxed": 8.4}, "range_in_decades": 1.9, "H's_rate_over_D's": 1.3}, "400 °C": {"prefactor_THz": 30.0, "log10_of_the_rate_per_second": {"r²SCAN": 8.7, "HSE06": 9.5, "DD-PBE0": 9.7, "HISS": 10.2, "HSE06, relaxed": 9.6}, "range_in_decades": 1.5, "H's_rate_over_D's": 1.2}}}, {"hop": "from H on metal to a hydroxyl", "saddles_on_the_way": 1, "H_moves_Å": [2.31], "film's_change": {"furthest_move": "Zn by 1.59 Å", "move_over_0.5_Å": "1 Zn and 1 O", "bonds_broken": "1 In–O, 1 Al–O and 2 Zn–O"}, "saddle": {"its_unstable_mode_moves_most": "H", "hydrogen": [{"nearest_O_Å": 1.558, "its_metals": "Zn at 1.56 Å (2 O)", "Bader_charge_e": 0.0}], "atoms_within_3.5_Å_of_the_moving_H_xyz": "H 0.00 0.00 0.00; O 0.50 -1.45 -0.26; Zn 0.29 1.53 -0.11; O -2.47 -0.17 0.35; In -1.56 -2.13 -0.21; O 1.71 1.87 -1.49; Al -2.07 0.86 1.90; Zn 0.56 0.85 -2.78; O 2.71 0.25 1.33; In 2.39 -1.76 0.72; In 1.33 -2.01 -2.21; O -1.44 1.40 -2.67; Zn -2.92 0.44 -1.65; O 0.72 3.25 0.77; O -1.62 -0.37 3.03", "imaginary_wavenumber_cm⁻¹": 721}, "end": {"hydrogen_is": "a hydroxyl", "hydrogen": [{"nearest_O_Å": 0.971, "next_O_Å": 2.23, "between_those_O_Å": 3.15, "nearest_O's_metals": "In at 2.26 Å (5 O), In at 2.27 Å (6 O), In at 2.40 Å (6 O)", "Bader_charge_e": 0.56}], "trapped_electrons": {"of_the_highest_filled_level": "Zn with 1 O has 30% (and gains 1.16 e), Al with 3 O has 12% (and gains 0.10 e)", "closest_of_those_metals": "Zn–Al at 2.48 Å, against 3.17 in the perfect film"}}, "end_over_the_start_eV": {"r²SCAN": 0.96, "HSE06": 0.81, "DD-PBE0": 0.83, "HISS": 0.97, "HSE06, relaxed": 0.81}, "barrier_eV": {"r²SCAN": 2.06, "HSE06": 2.15, "DD-PBE0": 2.19, "HISS": 2.34, "HSE06, relaxed": 2.15}, "barrier's_range_across_methods": {"eV": 0.28, "percent_of_their_mean": 13}, "zero-point_change_eV": -0.06, "rates": {"100 °C": {"prefactor_THz": 940.0, "log10_of_the_rate_per_second": {"r²SCAN": -12.9, "HSE06": -14.0, "DD-PBE0": -14.6, "HISS": -16.7, "HSE06, relaxed": -14.0}, "range_in_decades": 3.8, "H's_rate_over_D's": 2.1}, "250 °C": {"prefactor_THz": 650.0, "log10_of_the_rate_per_second": {"r²SCAN": -5.1, "HSE06": -5.9, "DD-PBE0": -6.3, "HISS": -7.7, "HSE06, relaxed": -5.9}, "range_in_decades": 2.7, "H's_rate_over_D's": 1.7}, "400 °C": {"prefactor_THz": 560.0, "log10_of_the_rate_per_second": {"r²SCAN": -0.7, "HSE06": -1.3, "DD-PBE0": -1.6, "HISS": -2.8, "HSE06, relaxed": -1.3}, "range_in_decades": 2.1, "H's_rate_over_D's": 1.5}}}], "notes": ["The search also has a saddle that r²SCAN converged from a structure to which HSE06 had carried a higher one."]}], "note_on_the_runs": "A run of rough relaxations has up to four, with the time of all and the steps of the longest.", "run_times": ["rough r²SCAN relaxations of a search, in our DFT code, 18 runs (154 atoms): 303 to 1,440 s each on 4 vCPUs (AMD EPYC, Intel Xeon).", "rough r²SCAN bands, with their saddles and descents, in our DFT code, 27 runs (154 atoms): 136 to 4,175 s each on 4 vCPUs (AMD EPYC, Intel Xeon).", "r²SCAN saddle search and single point, in our DFT code, 5 runs (154 atoms): 262 to 552 s each on 8 vCPUs (AMD EPYC 9755, Intel Xeon).", "HSE06 saddle search and single point, in our DFT code, 3 runs (154 atoms): 589 to 5,266 s each on 16 vCPUs (AMD EPYC, Intel Xeon).", "a rough r²SCAN saddle and its descents, in our DFT code (154 atoms): 1,428 s on 4 vCPUs (Intel Xeon).", "single points in HSE06, DD-PBE0, HISS, with the search for lower states, in our DFT code, 3 runs (154 atoms): 37 to 56 s each on one H100.", "r²SCAN relaxation and single point, in our DFT code, 3 runs (154 atoms): 255 to 618 s each on 8 vCPUs (AMD EPYC 9755, Intel Xeon).", "single points in HSE06, DD-PBE0, HISS, with the search for lower states, in our DFT code, 3 runs (154 atoms): 546 to 674 s each on 16 vCPUs (AMD EPYC).", "HSE06 relaxation and single point, in our DFT code, 2 runs (154 atoms): 438 to 484 s each on 16 vCPUs (AMD EPYC).", "the whole cell's rough r²SCAN force constants, by finite differences, in our DFT code, 3 runs (154 atoms): 2,856 to 4,865 s each on 16 vCPUs (AMD EPYC, Intel Xeon).", "HSE06 saddle search and single point, in our DFT code (154 atoms): 28 s on one H100.", "HSE06 relaxation and single point, in our DFT code (154 atoms): 21 s on one H100.", "the whole cell's rough r²SCAN force constants, by finite differences, in our DFT code (154 atoms): 142 s on one H100."]}